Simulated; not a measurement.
{"series": "Mg in place of Al at the dislocations of Al", "what_changes": "the dislocation", "about": "These values are gathered from the members' own records, and the series may have further members that aren't given here. A pair of members is compared in the methods that have both. The methods disagree on it if two put it in opposite orders, each by more than any stated margin, and it's otherwise too close to tell if one is within that margin. Signs are counted likewise. A percentage is null where the mean size is within the margin. Agreement between methods doesn't show that they're right.", "quantities": [{"quantity": "the binding energy at the best place found, in eV (positive for attraction)", "methods_and_checks": ["Plane-wave PAW DFT, on periodic arrays of dislocations 1 to 4 nm apart. PBEsol relaxed the structures, or RPBE those of Fe, Co and Ni, and the other methods are single points. This kind of calculation narrowly missed its check against measurements. r²SCAN gave 9 of 13 bindings within a factor of 1.5 (median error 18%), while H in Al, N in Fe, O in Ta and Ag in Al were 36 to 70% too weak. Differences between like cases had 13 of 16 signs right, but a median error of 53%, where 50% was allowed. That covers only the hosts Al, Fe, Ni, Cu, Ag, Ta and W."], "members": [{"member": "1/2⟨110⟩ 60° dislocation", "PBEsol": 0.18, "r²SCAN": 0.21, "RPBE": 0.18}, {"member": "1/2⟨110⟩ edge dislocation", "PBEsol": 0.17, "r²SCAN": 0.22, "RPBE": 0.18}], "agreement": {"margin": 0.03, "all methods": {"on_each_member's_sign": {"agree": 2, "disagree": 0}, "on_each_pair's_order": {"agree": 0, "disagree": 0, "too_close_to_tell": 1}}, "r²SCAN against PBEsol": {"on_each_member's_sign": {"agree": 2, "disagree": 0}, "on_each_pair's_order": {"agree": 0, "disagree": 0, "too_close_to_tell": 1}, "mean_difference": 0.04, "mean_absolute_difference_as_percent_of_the_mean_size": 22.9, "mean_absolute_difference_in_changes_between_members_as_percent_of_their_mean_size": null}, "RPBE against PBEsol": {"on_each_member's_sign": {"agree": 2, "disagree": 0}, "on_each_pair's_order": {"agree": 0, "disagree": 0, "too_close_to_tell": 1}, "mean_difference": 0.005, "mean_absolute_difference_as_percent_of_the_mean_size": 2.9, "mean_absolute_difference_in_changes_between_members_as_percent_of_their_mean_size": null}}}]}